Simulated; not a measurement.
{"material": "Pnma LaRhO₃(100) on P31c Si₃N₄(10-10)", "family": "junctions of semiconductors and insulators", "design": {"substrate": "Si3N4 P31c", "film": "LaRhO3", "fit": 1}, "method": "One abrupt interface between two stoichiometric slabs in vacuum, at 0 K, with the film strained to the substrate. Indices are on the axes of each space group's standard setting. Each crystal was relaxed beforehand in r²SCAN+rVV10 in VASP. The learned potential PET-MAD ranked its faces and endings, and with D3 chose the arrangement, and but for magnetic metals and some other magnets set the film's thinning and inner displacements and each slab's far face, which DFT holds as they are. r²SCAN+rVV10 in our DFT code (PAW, 480 eV, dipole correction) relaxed up to 6 Å on each side of the interface, and the same atoms of each slab alone, for up to three pairs of endings. The values are those of the pair with the highest work of separation less the cost of its two cuts, which is the potential's less what the bare slabs gain in DFT. Band edges are those of the unstrained bulk crystals in HSE06, plus any spin–orbit shift from r²SCAN in VASP, lined up by the atoms' potentials in each slab's middle, and followed to the interface along any field there.", "check_against_measurements": {"summary": "The valence offsets were compared with published measurements on 103 pairs, whatever face was measured, and the conduction offsets on 40, many of them derived from measured gaps. They were 0.91 and 0.93 eV off (root mean square). Half of the valence offsets were within 0.38 eV, but 19 missed by over 1 eV, and the worst by 3.9 eV. Sorted afterwards, those with a face that is said to be made neutral by a partly filled plane, or with a warning of a field, did no better than predicting no change, and those with a gap of over 6 eV were about 1.2 eV off. The work and the dipole are unchecked. About a fifth of the library was added after this comparison: most of its magnets, ordered alloys and semimetals, every crystal of over 24 atoms, and those with Pr, Nd or a noble gas.", "properties": {"valence offset": {"bar": "missed, with a mean error in a change of 0.92 eV, against a bar of 0.35 and 1.76 for predicting no change", "least_change_taken_as_resolved": "0.95 eV"}, "conduction offset": {"bar": "missed, with a mean error in a change of 0.70 eV, against a bar of 0.35 and 1.42 for predicting no change", "least_change_taken_as_resolved": "0.95 eV"}}}, "warnings": ["Only those faces of Si₃N₄ that have small cells were tried, so it may have one of lower energy.", "Nothing tests how far the two crystals would react in time, or whether this interface could be grown. Other faces, endings or oxygen contents can give very different values."], "caution": "Some of these results are doubtful; see the notes after them.", "substrate": {"formula": "Si3N4", "space_group": "P31c", "lattice_lengths_A": [7.744, 7.744, 5.614], "face": "(10-10)", "cells_in_the_ending": 1, "outer_planes_before_relaxing": "N₂, Si₂N at 0.5 Å, Si at 1.1 Å, Si at 1.7 Å (the cut goes through a plane of N₄, and leaves it partly filled, with N₂)", "on_the_relaxed_bare_face": "each element's outermost atom lies at a depth of 0.0 Å for N and 0.7 Å for Si", "hse06_gap_eV": 6.14, "r2scan_rvv10_gap_without_spin_orbit_coupling_eV": 5.31, "spin_orbit_coupling_included": false, "bare_ionisation_energy_eV": 8.44, "bare_electron_affinity_eV": 2.29}, "film": {"formula": "LaRhO3", "space_group": "Pnma", "lattice_lengths_A": [5.721, 7.881, 5.514], "face": "(100)", "cells_in_the_ending": 1, "outer_planes_before_relaxing": "O₂, LaO at 0.9 Å, Rh₂O at 1.2 Å, La at 1.5 Å", "on_the_relaxed_bare_face": "each element's outermost atom lies at a depth of 0.0 Å for O, 0.6 Å for La and 1.0 Å for Rh", "note": "The lattice lengths are the unstrained crystal's, and the bare levels the strained film's.", "hse06_gap_eV": 2.15, "r2scan_rvv10_gap_without_spin_orbit_coupling_eV": 0.87, "spin_orbit_coupling_included": true, "bare_ionisation_energy_eV": 5.52, "bare_electron_affinity_eV": 3.38}, "fit": "1 cell of LaRhO₃(100) on 1 of Si₃N₄(10-10), with [001] along [0001], in 43.5 Å² and 164 atoms; the film is strained by +1.8% and −1.7% in the plane and −0.4% along its normal", "values": {"valence_offset_eV": -0.21, "conduction_offset_eV": -4.21, "work_of_separation_J_per_m2": 4.11, "shortest_distance_across_A": 1.65, "interface_dipole_eV": -3.12, "alignment": "staggered (type II), with the lower conduction edge in LaRhO₃ and the higher valence edge in Si₃N₄"}, "standard_errors": {}, "definitions": {"valence_offset_eV": "The film's valence edge less the substrate's.", "conduction_offset_eV": "The film's conduction edge less the substrate's.", "work_of_separation_J_per_m2": "The energy to part the interface into two relaxed slabs, with the film still strained.", "shortest_distance_across_A": "The shortest distance between an atom of the substrate and one of the film.", "interface_dipole_eV": "How far joining raises the film's levels against the substrate's, from where a common vacuum level puts them."}, "search": ["the learned potential PET-MAD, with D3's dispersion, relaxed 96 placings of 4 pairs of endings, and has a work of separation of 4.16 J/m² for this one", "Si₃N₄ ends, before relaxing and in one cell of its face, in N₂, Si₂N at 0.5 Å, Si at 1.1 Å, Si at 1.7 Å (the cut goes through a plane of N₄, and leaves it partly filled, with N₂)", "LaRhO₃ ends, before relaxing and in one cell of its face, in O₂, LaO at 0.9 Å, Rh₂O at 1.2 Å, La at 1.5 Å"], "other_endings": ["in the same DFT with LaRhO₃ ending in O, O at 0.6 Å, LaO at 1.5 Å, Rh₂O at 1.8 Å (the cut goes through a plane of O₂, and leaves it partly filled, with O), which ranks 0.83 J/m² behind: valence offset −0.18 eV, conduction offset −4.17 eV, dipole −2.27 eV and work of separation 3.39 J/m², with a bare ionisation energy of 6.35 eV for LaRhO₃ and O–Si nearest across (its joined cell's furthest atom, of O, moved 1.33 Å; less sure, for a rearranged joined cell and a rearranged bare slab)", "in the same DFT with Si₃N₄ ending in Si, SiN at 0.7 Å, N₄ at 1.2 Å, Si at 1.7 Å (the cut goes through a plane of Si₂, and leaves it partly filled, with Si), which ranks 1.21 J/m² behind: valence offset −0.25 eV, conduction offset −4.25 eV, dipole −1.39 eV and work of separation 2.67 J/m², with a bare ionisation energy of 6.66 eV for Si₃N₄ and O–Si nearest across (its joined cell's furthest atom, of Si, moved 0.96 Å; less sure, for states deep in a bare slab's gap)"], "bonding": "shortest distance across 1.65 Å (O–Si, the film's atom first); contacts within 1.17 times their covalent radii and 0.7 Å of both atoms' shortest: O–Si 6.9 per nm² at 1.65–1.70 Å, Rh–N 4.6 per nm² at 1.95–2.07 Å, La–N 4.6 per nm² at 2.21–2.67 Å, La–Si 2.3 per nm² at 3.31 Å", "structure": {"cell_A": [[5.614, 0.0, 0.0], [0.0, 7.744, 0.0], [0.0, 0.0, 56.0]], "symbols": "N N N Si Si Si Si N N N N N Si Si Si Si N N N N N Si Si Si Si N N N N N N Si Si Si Si N N N N N Si Si Si Si N N N N N Si Si Si Si N N N N N N Si Si Si Si N N N N N Si Si Si Si N N N N N Si Si Si Si N N N O O La O Rh Rh O La O O O O La O Rh Rh O La O O O O La O Rh Rh O La O O O O La O Rh Rh O La O O O O La O Rh Rh O La O O O O La O Rh Rh O La O O O O La O Rh Rh O La O O O O La O Rh Rh O La O O", "substrate_atoms": 84, "positions_from_the_learned_potential_A": [[2.78, 3.97, 7.25], [0.84, 6.24, 6.67], [1.52, 1.29, 6.86], [0.68, 0.01, 7.36], [1.84, 5.33, 7.56], [1.75, 2.57, 7.87], [4.16, 3.57, 8.52], [0.14, 2.8, 8.76], [3.02, 2.41, 9.06], [5.45, 0.0, 8.91], [1.54, 5.55, 9.23], [4.27, 5.07, 9.43], [5.6, 6.18, 9.68], [5.58, 1.43, 9.95], [2.8, 5.23, 10.35], [2.79, 2.24, 10.71], [1.44, 1.18, 10.92], [4.35, 1.65, 11.21], [2.49, 3.85, 11.32], [0.18, 6.54, 11.37], [2.99, 6.52, 11.47], [1.59, 7.45, 11.83], [4.45, 6.43, 12.41], [4.45, 1.63, 12.96], [2.81, 4.09, 12.98], [4.34, 4.9, 13.23], [3.02, 2.45, 13.51], [1.64, 7.74, 13.53], [4.45, 7.74, 13.53], [0.22, 2.45, 13.56], [1.53, 4.9, 13.84], [5.61, 4.09, 14.08], [1.64, 1.63, 14.11], [1.64, 6.43, 14.66], [4.45, 7.43, 15.23], [0.22, 6.5, 15.65], [3.02, 6.54, 15.67], [5.3, 3.87, 15.77], [1.53, 1.69, 15.84], [4.34, 1.16, 16.15], [5.61, 2.3, 16.42], [5.61, 5.22, 16.8], [2.81, 1.35, 16.97], [2.81, 6.17, 17.35], [1.53, 5.03, 17.62], [4.34, 5.56, 17.93], [2.49, 7.74, 18.01], [0.22, 2.66, 18.11], [3.02, 2.63, 18.13], [1.64, 3.56, 18.54], [4.45, 2.56, 19.12], [4.45, 5.5, 19.66], [2.81, 0.22, 19.69], [4.34, 1.03, 19.94], [3.02, 6.32, 20.22], [1.64, 3.87, 20.24], [4.45, 3.87, 20.24], [0.22, 6.32, 20.26], [1.53, 1.03, 20.55], [5.61, 0.22, 20.79], [1.64, 5.5, 20.82], [1.66, 2.56, 21.36], [4.45, 3.55, 21.95], [0.24, 2.64, 22.34], [3.04, 2.63, 22.37], [5.29, 0.01, 22.48], [1.51, 5.58, 22.53], [4.32, 5.04, 22.84], [5.6, 6.18, 23.12], [0.04, 1.36, 23.5], [2.77, 5.25, 23.65], [2.82, 2.29, 24.08], [1.54, 1.13, 24.36], [4.41, 1.77, 24.61], [2.41, 3.88, 24.62], [0.2, 6.48, 24.81], [2.97, 6.51, 24.83], [1.58, 7.41, 25.34], [4.41, 6.38, 25.8], [4.39, 1.64, 26.34], [2.73, 4.01, 26.29], [4.14, 4.95, 26.72], [2.98, 2.42, 26.71], [4.29, 7.74, 26.82], [4.55, 0.41, 49.33], [4.55, 3.97, 49.33], [5.46, 6.07, 48.67], [2.31, 2.19, 48.57], [2.88, 4.03, 48.29], [2.88, 0.35, 48.29], [3.23, 6.06, 48.19], [5.5, 2.19, 48.17], [1.06, 7.64, 47.25], [1.06, 4.49, 47.25], [3.8, 0.59, 46.54], [3.8, 3.8, 46.54], [2.61, 6.07, 45.84], [0.49, 2.19, 45.77], [5.54, 4.13, 45.55], [5.54, 0.26, 45.55], [4.96, 6.07, 45.39], [2.76, 2.19, 45.13], [1.6, 7.64, 44.35], [1.6, 4.5, 44.35], [4.43, 0.63, 43.8], [4.43, 3.75, 43.8], [0.0, 6.07, 42.99], [2.16, 2.19, 42.79], [2.74, 4.13, 42.65], [2.74, 0.26, 42.66], [3.31, 6.07, 42.52], [5.48, 2.19, 42.32], [1.05, 7.62, 41.5], [1.04, 4.51, 41.51], [3.85, 0.64, 40.95], [3.85, 3.75, 40.96], [2.67, 6.07, 40.14], [0.5, 2.19, 39.94], [5.54, 4.13, 39.81], [5.54, 0.26, 39.81], [4.97, 6.07, 39.67], [2.81, 2.19, 39.47], [1.62, 7.62, 38.65], [1.63, 4.5, 38.66], [4.43, 0.63, 38.1], [4.43, 3.75, 38.11], [0.0, 6.07, 37.3], [2.16, 2.19, 37.09], [2.74, 4.13, 36.96], [2.74, 0.26, 36.96], [3.31, 6.07, 36.82], [5.48, 2.19, 36.62], [1.05, 7.62, 35.81], [1.04, 4.51, 35.81], [3.85, 0.64, 35.25], [3.85, 3.75, 35.26], [2.67, 6.07, 34.45], [0.5, 2.19, 34.24], [5.54, 4.13, 34.11], [5.54, 0.26, 34.11], [4.97, 6.07, 33.97], [2.81, 2.19, 33.77], [1.62, 7.62, 32.96], [1.63, 4.5, 32.97], [4.45, 0.61, 32.42], [4.4, 3.81, 32.4], [0.03, 6.06, 31.52], [2.14, 2.2, 31.42], [2.7, 4.14, 31.24], [2.76, 0.26, 31.29], [3.28, 6.07, 31.08], [5.29, 2.21, 30.96], [1.1, 0.13, 30.14], [0.97, 4.12, 30.08], [3.89, 0.68, 29.53], [3.78, 3.76, 29.45], [2.79, 6.19, 28.67], [5.56, 2.17, 27.44], [5.4, 4.28, 28.23], [5.54, 0.15, 28.33], [5.25, 6.08, 29.01], [2.13, 2.18, 28.77], [1.49, 7.56, 26.99], [1.56, 4.62, 27.27]], "relaxed_positions_A": [[2.78, 3.97, 7.25], [0.84, 6.24, 6.67], [1.52, 1.29, 6.86], [0.68, 0.01, 7.36], [1.84, 5.33, 7.56], [1.75, 2.57, 7.87], [4.16, 3.57, 8.52], [0.14, 2.8, 8.76], [3.02, 2.41, 9.06], [5.45, 0.0, 8.91], [1.54, 5.55, 9.23], [4.27, 5.07, 9.43], [5.6, 6.18, 9.68], [5.58, 1.43, 9.95], [2.8, 5.23, 10.35], [2.79, 2.24, 10.71], [1.44, 1.18, 10.92], [4.35, 1.65, 11.21], [2.49, 3.85, 11.32], [0.18, 6.54, 11.37], [2.99, 6.52, 11.47], [1.59, 7.45, 11.83], [4.45, 6.43, 12.41], [4.45, 1.63, 12.96], [2.81, 4.09, 12.98], [4.34, 4.9, 13.23], [3.02, 2.45, 13.51], [1.64, 7.74, 13.53], [4.45, 7.74, 13.53], [0.22, 2.45, 13.56], [1.53, 4.9, 13.84], [5.61, 4.09, 14.08], [1.64, 1.63, 14.11], [1.64, 6.43, 14.66], [4.45, 7.43, 15.23], [0.22, 6.5, 15.65], [3.02, 6.54, 15.67], [5.3, 3.87, 15.77], [1.53, 1.69, 15.84], [4.34, 1.16, 16.15], [5.61, 2.3, 16.42], [5.61, 5.22, 16.8], [2.81, 1.35, 16.97], [2.81, 6.17, 17.35], [1.53, 5.03, 17.62], [4.34, 5.56, 17.93], [2.49, 7.74, 18.01], [0.22, 2.66, 18.11], [3.02, 2.63, 18.13], [1.64, 3.56, 18.54], [4.45, 2.56, 19.12], [4.45, 5.5, 19.66], [2.81, 0.22, 19.69], [4.34, 1.03, 19.94], [3.02, 6.32, 20.22], [1.64, 3.87, 20.24], [4.45, 3.87, 20.24], [0.22, 6.32, 20.26], [1.53, 1.03, 20.55], [5.61, 0.22, 20.79], [1.64, 5.5, 20.82], [1.66, 2.56, 21.36], [4.45, 3.55, 21.95], [0.24, 2.64, 22.35], [3.04, 2.63, 22.38], [5.3, 0.01, 22.49], [1.51, 5.58, 22.54], [4.32, 5.04, 22.86], [5.6, 6.18, 23.13], [0.04, 1.36, 23.51], [2.78, 5.25, 23.66], [2.82, 2.29, 24.08], [1.54, 1.13, 24.39], [4.41, 1.77, 24.63], [2.42, 3.88, 24.64], [0.19, 6.48, 24.83], [2.97, 6.5, 24.86], [1.57, 7.41, 25.35], [4.41, 6.38, 25.82], [4.4, 1.64, 26.36], [2.74, 4.02, 26.3], [4.14, 4.95, 26.76], [3.0, 2.43, 26.74], [4.29, 7.74, 26.85], [4.55, 0.41, 49.34], [4.55, 3.97, 49.34], [5.46, 6.06, 48.69], [2.3, 2.19, 48.58], [2.87, 4.03, 48.31], [2.87, 0.35, 48.31], [3.23, 6.06, 48.21], [5.5, 2.19, 48.18], [1.06, 7.63, 47.26], [1.06, 4.49, 47.27], [3.8, 0.59, 46.55], [3.8, 3.8, 46.55], [2.6, 6.07, 45.86], [0.49, 2.19, 45.79], [5.54, 4.13, 45.57], [5.54, 0.26, 45.57], [4.96, 6.06, 45.4], [2.76, 2.19, 45.15], [1.6, 7.63, 44.36], [1.6, 4.5, 44.37], [4.43, 0.63, 43.82], [4.43, 3.75, 43.82], [-0.0, 6.06, 43.01], [2.16, 2.19, 42.81], [2.73, 4.13, 42.67], [2.74, 0.26, 42.67], [3.31, 6.07, 42.54], [5.47, 2.19, 42.34], [1.05, 7.62, 41.52], [1.04, 4.51, 41.53], [3.85, 0.64, 40.97], [3.85, 3.75, 40.97], [2.67, 6.07, 40.16], [0.5, 2.19, 39.96], [5.54, 4.13, 39.82], [5.54, 0.26, 39.82], [4.97, 6.07, 39.69], [2.8, 2.19, 39.49], [1.62, 7.62, 38.67], [1.63, 4.5, 38.68], [4.43, 0.63, 38.12], [4.43, 3.75, 38.12], [-0.0, 6.06, 37.31], [2.16, 2.19, 37.11], [2.73, 4.13, 36.97], [2.74, 0.26, 36.98], [3.31, 6.07, 36.84], [5.47, 2.19, 36.64], [1.05, 7.62, 35.82], [1.04, 4.51, 35.83], [3.85, 0.64, 35.27], [3.85, 3.75, 35.27], [2.67, 6.07, 34.46], [0.5, 2.19, 34.26], [5.54, 4.13, 34.12], [5.54, 0.26, 34.13], [4.97, 6.07, 33.99], [2.8, 2.19, 33.79], [1.62, 7.62, 32.97], [1.63, 4.5, 32.98], [4.44, 0.63, 32.46], [4.41, 3.79, 32.43], [0.02, 6.05, 31.52], [2.14, 2.19, 31.43], [2.7, 4.14, 31.27], [2.75, 0.26, 31.31], [3.27, 6.07, 31.13], [5.29, 2.21, 30.97], [1.11, 0.11, 30.15], [0.99, 4.16, 30.11], [3.89, 0.67, 29.58], [3.79, 3.76, 29.5], [2.77, 6.19, 28.69], [5.56, 2.16, 27.48], [5.4, 4.29, 28.26], [5.54, 0.14, 28.35], [5.24, 6.07, 29.03], [2.12, 2.18, 28.75], [1.48, 7.56, 27.01], [1.56, 4.6, 27.3]], "largest_force_eV_per_A": 0.029}, "notes_on_the_results": {"warnings": ["Si₃N₄'s bare levels, and so the dipole, are those of its partly filled plane, and may be far from a real surface's. So may the line-up, where the crystals hardly bond.", "Alone, the slab of LaRhO₃ has states deep in its gap, as a face that isn't fully reconstructed does. Its bare levels, the dipole and the work may therefore be far from a real surface's, and so may the line-up where the crystals hardly bond.", "The joined cell has rearranged, moving an atom of O in LaRhO₃ by 1.2 Å, and another search could end elsewhere.", "Alone, the slab of Si₃N₄ has rearranged, moving an atom of N by 1.2 Å. Its bare levels are that slab's, and the work is measured against it."]}, "run_times": ["structure search with the learned potential PET-MAD and D3 (164 atoms): 582 s on 16 vCPUs (AMD EPYC).", "r²SCAN+rVV10 potentials and edges of a bulk crystal in our DFT code, 2 runs (20 to 28 atoms): 6 to 8 s each on 16 vCPUs (AMD EPYC).", "HSE06 band edges of a bulk crystal in our DFT code (28 atoms): 12 s on 16 vCPUs (AMD EPYC).", "HSE06 band edges of a bulk crystal in our DFT code (20 atoms): 7 s on 60 vCPUs (AMD EPYC).", "r²SCAN+rVV10 relaxation of a slab in our DFT code, 7 runs (80 to 164 atoms): 68 to 772 s each on 16 vCPUs (Intel Xeon).", "r²SCAN+rVV10 single point of a slab in our DFT code, 7 runs (80 to 164 atoms): 37 to 402 s each on 16 vCPUs (Intel Xeon)."]}